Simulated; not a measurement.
{"series": "The head-to-tail 90° wall on (011), a twin that exchanges b and c, by the operation (a,c,b), moving so that each oxygen stays within its own tetrahedron of cations, in HfO₂, on its own relaxed lattice, with a defect at (0, 0, 0) of the non-polar parent's cell, in a supercell of 264 sites", "what_changes": "the defect", "about": "These values are gathered from the members' own records, and the series may have further members that aren't given here. A pair of members is compared in the methods that have both. The methods disagree on it if two put it in opposite orders, each by more than any stated margin, and it's otherwise too close to tell if one is within that margin. Signs are counted likewise. A percentage is null where the mean size is within the margin. Agreement between methods doesn't show that they're right.", "quantities": [{"quantity": "the defect's binding energy to the wall, in eV", "methods_and_checks": ["Plane-wave PAW DFT at 0 K in the DFT code. The structures are r²SCAN+rVV10's, and the other methods are single points on those, scaled to their own lattices. No measured binding energy was found. In cells of 1.5 to 2.25 times the area, those of 54 cases in wurtzites changed on average by 7% of their mean size (one more took another form), three in PbTiO₃ by 27% and nine in HfO₂ by 23%."], "members": [{"member": "Al in place of Hf, with a charge of −1", "note": "The potential steps by 0.10 V at the wall, and the periodic cell distorts that, which can move this charged defect's energies by about 0.05 eV. At 1 of its places the flat wall was no minimum, and all or part of it moved with no barrier.", "r²SCAN+rVV10": 0.326, "r²SCAN": 0.294, "PBEsol": 0.274, "LDA": 0.306, "HSE06": 0.264}, {"member": "Ce in place of Hf, neutral", "note": "At 1 of its places the flat wall was no minimum, and all or part of it moved with no barrier.", "r²SCAN+rVV10": 0.092, "r²SCAN": 0.081, "PBEsol": 0.093, "LDA": 0.118, "HSE06": 0.075}, {"member": "Gd in place of Hf, with a charge of −1", "note": "The potential steps by 0.10 V at the wall, and the periodic cell distorts that, which can move this charged defect's energies by about 0.05 eV. From 1 of its places all or part of the flat wall leant or moved, as it relaxed or in the search for lower forms.", "r²SCAN+rVV10": 0.049, "r²SCAN": 0.038, "PBEsol": 0.037, "LDA": 0.048, "HSE06": 0.039}, {"member": "La in place of Hf, with a charge of −1", "note": "The potential steps by 0.10 V at the wall, and the periodic cell distorts that, which can move this charged defect's energies by about 0.05 eV. At 2 of its places the flat wall was no minimum, and all or part of it moved with no barrier. At its lowest place the wall is partway through a step. Holding it there costs more for a larger area, so the binding depends on the defects' spacing.", "r²SCAN+rVV10": 0.174, "r²SCAN": 0.158, "PBEsol": 0.155, "LDA": 0.184, "HSE06": 0.153}, {"member": "Si in place of Hf, neutral", "note": "At 3 of its places the flat wall was no minimum, and all or part of it moved with no barrier.", "r²SCAN+rVV10": 0.552, "r²SCAN": 0.572, "PBEsol": 0.483, "LDA": 0.547, "HSE06": 0.591}, {"member": "Sr in place of Hf, with a charge of −2", "note": "The potential steps by 0.10 V at the wall, and the periodic cell distorts that, which can move this charged defect's energies by about 0.10 eV. At 3 of its places the flat wall was no minimum, and all or part of it moved with no barrier. At its lowest place the wall is partway through a step. Holding it there costs more for a larger area, so the binding depends on the defects' spacing.", "r²SCAN+rVV10": 0.196, "r²SCAN": 0.184, "PBEsol": 0.165, "LDA": 0.184, "HSE06": 0.189}, {"member": "Y in place of Hf, with a charge of −1", "note": "The potential steps by 0.10 V at the wall, and the periodic cell distorts that, which can move this charged defect's energies by about 0.05 eV.", "r²SCAN+rVV10": 0.041, "r²SCAN": 0.028, "PBEsol": 0.028, "LDA": 0.041, "HSE06": 0.027}, {"member": "Zr in place of Hf, neutral", "r²SCAN+rVV10": 0.002, "r²SCAN": -0.001, "PBEsol": 0.001, "LDA": 0.003, "HSE06": -0.001}], "agreement": {"margin": 0.02, "all methods": {"on_each_member's_sign": {"agree": 7, "disagree": 0, "too_close_to_tell": 1}, "on_each_pair's_order": {"agree": 26, "disagree": 0, "too_close_to_tell": 2}}, "r²SCAN against r²SCAN+rVV10": {"on_each_member's_sign": {"agree": 7, "disagree": 0, "too_close_to_tell": 1}, "on_each_pair's_order": {"agree": 27, "disagree": 0, "too_close_to_tell": 1}, "mean_difference": -0.00975, "mean_absolute_difference_as_percent_of_the_mean_size": 8.2, "mean_absolute_difference_in_changes_between_members_as_percent_of_their_mean_size": 7.5}, "PBEsol against r²SCAN+rVV10": {"on_each_member's_sign": {"agree": 7, "disagree": 0, "too_close_to_tell": 1}, "on_each_pair's_order": {"agree": 26, "disagree": 0, "too_close_to_tell": 2}, "mean_difference": -0.0245, "mean_absolute_difference_as_percent_of_the_mean_size": 13.8, "mean_absolute_difference_in_changes_between_members_as_percent_of_their_mean_size": 13.9}, "LDA against r²SCAN+rVV10": {"on_each_member's_sign": {"agree": 7, "disagree": 0, "too_close_to_tell": 1}, "on_each_pair's_order": {"agree": 26, "disagree": 0, "too_close_to_tell": 2}, "mean_difference": -0.000125, "mean_absolute_difference_as_percent_of_the_mean_size": 5.2, "mean_absolute_difference_in_changes_between_members_as_percent_of_their_mean_size": 7.8}, "HSE06 against r²SCAN+rVV10": {"on_each_member's_sign": {"agree": 7, "disagree": 0, "too_close_to_tell": 1}, "on_each_pair's_order": {"agree": 27, "disagree": 0, "too_close_to_tell": 1}, "mean_difference": -0.0119, "mean_absolute_difference_as_percent_of_the_mean_size": 12.1, "mean_absolute_difference_in_changes_between_members_as_percent_of_their_mean_size": 14.3}}}, {"quantity": "the barrier of the step through the defect, as the mean of its two directions, less the clean wall's, in eV", "methods_and_checks": ["Plane-wave PAW DFT at 0 K in the DFT code. The structures are r²SCAN+rVV10's, and the other methods are single points on those, scaled to their own lattices. These barriers are for a periodic cell, and none has been checked against a measurement. In AlN eight defects' effects on one changed by 100% of their mean size, on average, in a cell of twice the area."], "members": [{"member": "Al in place of Hf, with a charge of −1", "note": "The potential steps by 0.10 V at the wall, and the periodic cell distorts that, which can move this charged defect's energies by about 0.05 eV. At 1 of its places the flat wall was no minimum, and all or part of it moved with no barrier.", "r²SCAN+rVV10": 0.061, "r²SCAN": 0.05, "PBEsol": 0.038, "LDA": 0.046, "HSE06": 0.043}, {"member": "Y in place of Hf, with a charge of −1", "note": "The potential steps by 0.10 V at the wall, and the periodic cell distorts that, which can move this charged defect's energies by about 0.05 eV.", "r²SCAN+rVV10": 0.041, "r²SCAN": 0.04, "PBEsol": 0.026, "LDA": 0.019, "HSE06": 0.041}, {"member": "Zr in place of Hf, neutral", "r²SCAN+rVV10": -0.001, "r²SCAN": -0.001, "PBEsol": -0.001, "LDA": -0.004, "HSE06": 0.0}], "agreement": {"margin": 0.02, "all methods": {"on_each_member's_sign": {"agree": 1, "disagree": 0, "too_close_to_tell": 2}, "on_each_pair's_order": {"agree": 2, "disagree": 0, "too_close_to_tell": 1}}, "r²SCAN against r²SCAN+rVV10": {"on_each_member's_sign": {"agree": 2, "disagree": 0, "too_close_to_tell": 1}, "on_each_pair's_order": {"agree": 2, "disagree": 0, "too_close_to_tell": 1}, "mean_difference": -0.004, "mean_absolute_difference_as_percent_of_the_mean_size": 11.7, "mean_absolute_difference_in_changes_between_members_as_percent_of_their_mean_size": 17.7}, "PBEsol against r²SCAN+rVV10": {"on_each_member's_sign": {"agree": 2, "disagree": 0, "too_close_to_tell": 1}, "on_each_pair's_order": {"agree": 2, "disagree": 0, "too_close_to_tell": 1}, "mean_difference": -0.0127, "mean_absolute_difference_as_percent_of_the_mean_size": 36.9, "mean_absolute_difference_in_changes_between_members_as_percent_of_their_mean_size": 37.1}, "LDA against r²SCAN+rVV10": {"on_each_member's_sign": {"agree": 1, "disagree": 0, "too_close_to_tell": 2}, "on_each_pair's_order": {"agree": 2, "disagree": 0, "too_close_to_tell": 1}, "mean_difference": -0.0133, "mean_absolute_difference_as_percent_of_the_mean_size": 38.8, "mean_absolute_difference_in_changes_between_members_as_percent_of_their_mean_size": 30.6}, "HSE06 against r²SCAN+rVV10": {"on_each_member's_sign": {"agree": 2, "disagree": 0, "too_close_to_tell": 1}, "on_each_pair's_order": {"agree": 2, "disagree": 0, "too_close_to_tell": 1}, "mean_difference": -0.00567, "mean_absolute_difference_as_percent_of_the_mean_size": 18.4, "mean_absolute_difference_in_changes_between_members_as_percent_of_their_mean_size": 30.6}}}, {"quantity": "the highest climb to pass the defect, in the harder direction, less the clean wall's barrier, in eV", "methods_and_checks": ["Plane-wave PAW DFT at 0 K in the DFT code. The structures are r²SCAN+rVV10's, and the other methods are single points on those, scaled to their own lattices. These barriers are for a periodic cell, and none has been checked against a measurement. In AlN eight defects' effects on one changed by 100% of their mean size, on average, in a cell of twice the area."], "members": [{"member": "Al in place of Hf, with a charge of −1", "note": "The potential steps by 0.10 V at the wall, and the periodic cell distorts that, which can move this charged defect's energies by about 0.05 eV. At 1 of its places the flat wall was no minimum, and all or part of it moved with no barrier.", "r²SCAN+rVV10": 0.363, "r²SCAN": 0.323, "PBEsol": 0.307, "LDA": 0.345, "HSE06": 0.295}, {"member": "Ce in place of Hf, neutral", "note": "At 1 of its places the flat wall was no minimum, and all or part of it moved with no barrier.", "r²SCAN+rVV10": 0.176, "r²SCAN": 0.157, "PBEsol": 0.164, "LDA": 0.193, "HSE06": 0.136}, {"member": "Gd in place of Hf, with a charge of −1", "note": "The potential steps by 0.10 V at the wall, and the periodic cell distorts that, which can move this charged defect's energies by about 0.05 eV. From 1 of its places all or part of the flat wall leant or moved, as it relaxed or in the search for lower forms.", "r²SCAN+rVV10": 0.259, "r²SCAN": 0.225, "PBEsol": 0.22, "LDA": 0.251, "HSE06": 0.218}, {"member": "La in place of Hf, with a charge of −1", "note": "The potential steps by 0.10 V at the wall, and the periodic cell distorts that, which can move this charged defect's energies by about 0.05 eV. At 2 of its places the flat wall was no minimum, and all or part of it moved with no barrier. At its lowest place the wall is partway through a step. Holding it there costs more for a larger area, so the binding depends on the defects' spacing.", "r²SCAN+rVV10": 0.429, "r²SCAN": 0.387, "PBEsol": 0.372, "LDA": 0.419, "HSE06": 0.367}, {"member": "Si in place of Hf, neutral", "note": "At 3 of its places the flat wall was no minimum, and all or part of it moved with no barrier. The wall rested on only one side of the defect, so no band passes it, and the highest climb is only an estimate from the clean barrier.", "r²SCAN+rVV10": 0.553, "r²SCAN": 0.573, "PBEsol": 0.484, "LDA": 0.547, "HSE06": 0.594}, {"member": "Sr in place of Hf, with a charge of −2", "note": "The potential steps by 0.10 V at the wall, and the periodic cell distorts that, which can move this charged defect's energies by about 0.10 eV. At 3 of its places the flat wall was no minimum, and all or part of it moved with no barrier. At its lowest place the wall is partway through a step. Holding it there costs more for a larger area, so the binding depends on the defects' spacing.", "r²SCAN+rVV10": 0.58, "r²SCAN": 0.53, "PBEsol": 0.503, "LDA": 0.55, "HSE06": 0.527}, {"member": "Y in place of Hf, with a charge of −1", "note": "The potential steps by 0.10 V at the wall, and the periodic cell distorts that, which can move this charged defect's energies by about 0.05 eV.", "r²SCAN+rVV10": 0.228, "r²SCAN": 0.195, "PBEsol": 0.194, "LDA": 0.226, "HSE06": 0.186}, {"member": "Zr in place of Hf, neutral", "r²SCAN+rVV10": 0.012, "r²SCAN": 0.009, "PBEsol": 0.008, "LDA": 0.013, "HSE06": 0.006}], "agreement": {"margin": 0.02, "all methods": {"on_each_member's_sign": {"agree": 7, "disagree": 0, "too_close_to_tell": 1}, "on_each_pair's_order": {"agree": 27, "disagree": 1}}, "r²SCAN against r²SCAN+rVV10": {"on_each_member's_sign": {"agree": 7, "disagree": 0, "too_close_to_tell": 1}, "on_each_pair's_order": {"agree": 27, "disagree": 1}, "mean_difference": -0.0251, "mean_absolute_difference_as_percent_of_the_mean_size": 9.3, "mean_absolute_difference_in_changes_between_members_as_percent_of_their_mean_size": 11.4}, "PBEsol against r²SCAN+rVV10": {"on_each_member's_sign": {"agree": 7, "disagree": 0, "too_close_to_tell": 1}, "on_each_pair's_order": {"agree": 27, "disagree": 0, "too_close_to_tell": 1}, "mean_difference": -0.0435, "mean_absolute_difference_as_percent_of_the_mean_size": 13.4, "mean_absolute_difference_in_changes_between_members_as_percent_of_their_mean_size": 13.4}, "LDA against r²SCAN+rVV10": {"on_each_member's_sign": {"agree": 7, "disagree": 0, "too_close_to_tell": 1}, "on_each_pair's_order": {"agree": 27, "disagree": 0, "too_close_to_tell": 1}, "mean_difference": -0.007, "mean_absolute_difference_as_percent_of_the_mean_size": 3.5, "mean_absolute_difference_in_changes_between_members_as_percent_of_their_mean_size": 6.9}, "HSE06 against r²SCAN+rVV10": {"on_each_member's_sign": {"agree": 7, "disagree": 0, "too_close_to_tell": 1}, "on_each_pair's_order": {"agree": 27, "disagree": 1}, "mean_difference": -0.0339, "mean_absolute_difference_as_percent_of_the_mean_size": 13.6, "mean_absolute_difference_in_changes_between_members_as_percent_of_their_mean_size": 16.5}}}]}